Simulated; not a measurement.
{"material": "amorphous Si₄₁Al₃₁Y₂₈ oxide", "family": "silicate, aluminate and oxynitride glasses", "design": {"Al": 31, "Mg": 0, "Sr": 0, "La": 0, "Y": 28, "Sc": 0, "Ta": 0, "Ti": 0, "nitrogen": 0}, "nominal_atomic_percent": {"Si": 15.16, "Al": 11.46, "Y": 10.35, "O": 63.03}, "method": "One small cell of this glass, which a learned potential quenched from the melt. r²SCAN in the DFT code relaxed the atoms without spin, in a cell whose volume the potential had set, and HSE06 was run on the result. A gap lies between a cell's highest filled and lowest empty levels at Γ, so tail and defect states count. The formation energy is from the elements' crystals and O₂ and N₂ molecules, with no correction. The quench is many orders of magnitude faster than any real melt's, and the glass has no hydrogen or pores, so a deposited film may be denser or lighter. This composition may crystallise or unmix when it is really melted.", "check_against_measurements": "None of these values has been checked against measurements.", "atoms_in_the_cell": {"Al": 9, "O": 50, "Si": 13, "Y": 7}, "shows_crystalline_order": false, "formation_energy_ev_per_atom": -3.186, "r2scan_gap_ev": 4.733, "hse06_gap_ev": 5.819, "relaxation": {"converged": true, "steps": 9, "energy_change_ev": -0.125, "largest_force_left_ev_per_angstrom": 0.037}, "structure_from_the_learned_potential": {"cubic_cell_side_angstrom": 10.176, "positions_angstrom": {"Al": [[7.23, 4.724, 9.872], [1.503, 8.723, 7.593], [5.036, 8.564, 2.938], [9.353, 0.631, 8.144], [7.344, 0.199, 5.995], [2.0, 5.732, 2.545], [6.883, 7.605, 5.23], [1.353, 2.544, 6.807], [0.613, 8.539, 2.205]], "O": [[8.463, 3.633, 6.237], [4.465, 0.527, 8.957], [7.645, 3.321, 8.832], [0.02, 2.315, 1.091], [0.719, 4.656, 1.919], [2.154, 4.074, 7.214], [8.79, 3.185, 3.09], [7.75, 0.922, 7.548], [6.053, 5.587, 3.336], [9.32, 0.095, 9.782], [5.052, 9.996, 1.843], [3.533, 8.221, 3.705], [6.706, 5.761, 8.496], [5.064, 7.331, 1.587], [2.316, 1.285, 7.503], [1.057, 7.024, 7.841], [8.341, 0.942, 4.751], [4.005, 5.652, 7.768], [9.135, 8.542, 1.664], [2.33, 4.8, 9.782], [2.378, 1.601, 0.016], [5.796, 4.816, 0.769], [10.036, 2.359, 7.846], [6.366, 8.615, 3.974], [2.275, 2.167, 2.471], [2.408, 9.302, 9.01], [10.151, 9.487, 7.302], [1.944, 5.716, 4.245], [5.666, 0.866, 5.871], [7.559, 0.986, 2.247], [2.431, 8.454, 6.094], [2.607, 0.331, 4.426], [6.48, 2.629, 3.994], [5.143, 7.871, 8.277], [8.257, 6.491, 5.354], [3.965, 2.487, 4.314], [1.253, 10.06, 1.647], [4.22, 3.303, 8.914], [1.362, 2.502, 5.074], [7.479, 8.711, 6.441], [0.903, 8.556, 3.922], [5.526, 3.394, 6.29], [8.803, 7.626, 9.483], [3.662, 5.105, 2.094], [6.958, 9.498, 0.287], [8.687, 4.619, 0.747], [9.504, 5.041, 8.244], [5.731, 6.463, 6.072], [5.86, 1.917, 0.494], [1.457, 7.115, 1.523]], "Si": [[2.34, 8.931, 4.508], [7.893, 1.87, 3.543], [6.387, 0.589, 1.232], [5.329, 2.273, 5.146], [2.873, 0.704, 8.868], [8.588, 8.973, 0.224], [1.331, 1.406, 1.307], [9.613, 3.702, 1.758], [2.464, 1.882, 4.109], [5.198, 5.747, 2.012], [8.886, 3.623, 7.762], [5.481, 6.439, 7.691], [3.156, 4.415, 8.471]], "Y": [[5.928, 2.016, 8.169], [7.037, 4.712, 5.077], [4.568, 8.73, 10.016], [2.374, 6.132, 6.134], [8.986, 7.272, 7.3], [4.017, 3.176, 0.924], [0.414, 5.983, 9.996]]}}, "structure_relaxed_by_dft": {"cubic_cell_side_angstrom": 10.176, "positions_angstrom": {"Al": [[7.232, 4.688, 9.88], [1.515, 8.715, 7.546], [5.038, 8.57, 2.948], [9.366, 0.627, 8.098], [7.341, 0.162, 5.966], [1.98, 5.749, 2.573], [6.836, 7.604, 5.256], [1.371, 2.595, 6.787], [0.567, 8.542, 2.231]], "O": [[8.416, 3.642, 6.257], [4.459, 0.517, 8.947], [7.658, 3.282, 8.844], [0.028, 2.312, 1.102], [0.689, 4.671, 1.965], [2.201, 4.11, 7.21], [8.784, 3.172, 3.1], [7.754, 0.909, 7.516], [5.98, 5.619, 3.365], [9.357, 0.104, 9.743], [5.062, 9.998, 1.843], [3.512, 8.217, 3.673], [6.734, 5.716, 8.495], [5.05, 7.339, 1.58], [2.333, 1.319, 7.48], [1.118, 7.007, 7.788], [8.34, 0.918, 4.737], [4.023, 5.688, 7.926], [9.11, 8.571, 1.653], [2.311, 4.754, 9.812], [2.368, 1.586, 0.003], [5.794, 4.815, 0.79], [10.047, 2.36, 7.806], [6.335, 8.646, 4.021], [2.278, 2.174, 2.46], [2.39, 9.319, 8.977], [10.163, 9.476, 7.261], [1.969, 5.723, 4.276], [5.67, 0.862, 5.872], [7.57, 0.972, 2.238], [2.466, 8.462, 6.063], [2.569, 0.342, 4.401], [6.474, 2.614, 3.994], [5.249, 7.883, 8.359], [8.181, 6.468, 5.362], [3.966, 2.476, 4.314], [1.27, 10.044, 1.656], [4.218, 3.282, 8.92], [1.376, 2.556, 5.056], [7.478, 8.684, 6.466], [0.872, 8.535, 3.942], [5.494, 3.387, 6.286], [8.847, 7.646, 9.453], [3.64, 5.116, 2.084], [6.972, 9.527, 0.255], [8.686, 4.607, 0.762], [9.514, 5.022, 8.262], [5.638, 6.483, 6.121], [5.856, 1.924, 0.5], [1.432, 7.124, 1.535]], "Si": [[2.32, 8.933, 4.485], [7.885, 1.856, 3.546], [6.392, 0.584, 1.224], [5.329, 2.26, 5.145], [2.869, 0.714, 8.842], [8.604, 8.991, 0.191], [1.34, 1.387, 1.305], [9.61, 3.689, 1.775], [2.466, 1.894, 4.1], [5.172, 5.756, 2.016], [8.881, 3.618, 7.759], [5.5, 6.442, 7.755], [3.157, 4.414, 8.5]], "Y": [[5.94, 1.988, 8.139], [7.01, 4.707, 5.073], [4.507, 8.732, 10.028], [2.586, 6.174, 6.105], [9.034, 7.267, 7.252], [4.013, 3.18, 0.922], [0.399, 5.981, 9.992]]}}, "run_times": ["a learned potential's quench at 7 K/ps in LAMMPS, 4 melts to a run, 4 runs (403 atoms): 3,562 to 3,605 s each on 4 vCPUs (AMD EPYC).", "a learned potential's quench of 6 small cells in LAMMPS (81 atoms): 175 s on 4 vCPUs (Intel Xeon).", "r²SCAN relaxation, 6 runs (79 to 81 atoms): 21 to 108 s each on 16 vCPUs (AMD EPYC, Intel Xeon).", "r²SCAN single point, 6 runs (79 to 81 atoms): 5 to 12 s each on 16 vCPUs (AMD EPYC).", "HSE06 single point, 6 runs (79 to 81 atoms): 11 to 25 s each on 16 vCPUs (AMD EPYC)."]}